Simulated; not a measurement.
{"formula": "Mg2AgAl3", "space_group": "P6_3/mmc", "property": "orbital make-up of the electronic states", "method": {"name": "r²SCAN, with Löwdin's projections of the states", "program": "our DFT code", "known_error": "In our tests on 61 crystals, our DFT code and VASP agreed within 0.05 eV on a centre and 1 point on a share nine times in ten, but another choice of orbitals often changes a share by 10 to 60% of itself, and typically moves a centre by 0.1 eV, or by 0.3 for an early metal's d and 0.7 for a metal's p."}, "notes": ["Our DFT code projects the states on free atoms' orbitals, made orthogonal by Löwdin's method, and our own script averages over energy, so counts and shares are approximate.", "A shell's centre is the mean energy of the middle 80% of its filled states, over all its element's atoms, and its marks are the means around their 10% and 90% points. Its count includes its share of the bonds, so a formally empty shell has one too.", "Energies are from the Fermi level, and states are counted down to −12 eV, or −17 for Al 3p. A shell may have gaps between its marks, so its centre is a mean and needn't be a level. Weight in a distant band can pull a mark far out, and the centre too.", "Densities of states are of both spins, and are converged to about 5%, except beside narrow peaks and in dips. Those at the Fermi level are averaged over about 0.1 eV, so beside a steep edge they take in its tail."], "caution": "Some of these results are doubtful; see the notes after them.", "values": {"filled_shells": {"Ag 4d": {"electrons_per_atom": 9.7, "centre_eV": -6.3, "lower_mark_eV": -7.0, "upper_mark_eV": -5.2}, "Al 3p": {"electrons_per_atom": 2.8, "centre_eV": -3.83, "lower_mark_eV": -7.7, "upper_mark_eV": -1.0}}, "states_at_the_fermi_level_per_eV_per_atom": 0.36, "mean_states_per_eV_per_atom_in_ranges_from_the_fermi_level": {"−1.5 to 0 eV": 0.29, "−0.3 to 0 eV": 0.26, "0 to 0.3 eV": 0.4, "0 to 1.5 eV": 0.37}, "shares_at_the_fermi_level_percent": {"Al 3p": 41, "Ag 4d": 4, "the rest": 55}, "states_at_the_fermi_level_per_eV_per_atom_of_its_element": {"Ag 4d": 0.079, "Al 3p": 0.29}}, "structure": {"cell": {"a": 5.399, "c": 8.582}, "sites": [["Mg", "4f", "1/3", "2/3", 0.0656], ["Ag", "2a", 0, 0, 0], ["Al", "6h", 0.8289, 0.6578, 0.25]], "relaxed_in": "r²SCAN", "starting_structure": "a guess, made by putting other elements into another crystal's structure, and relaxing or resizing it with learned potentials"}, "ground_state": {"method": "r²SCAN", "program": "our DFT code", "energy_above_hull_meV_per_atom": 8, "magnetic_order": "none"}, "notes_on_the_results": {"notes": ["Within 1.5 eV of the Fermi level the density of states, per eV and atom and averaged over about 0.1 eV, is highest (0.42) at +1.45 eV. Within 1.5 eV of the Fermi level it is lowest (0.23) at −0.25 eV.", "The rest of the states lies in shells that aren't named, such as most elements' outer s, or in no orbital, as between the atoms. At the Fermi level it is so large that the named shells are a poor description. Most metals' empty p shells aren't projected on, so their neighbours' counts and shares take in part of that weight."]}, "run_times": {"this_property": ["Our DFT code, r²SCAN single point with density of states (12 atoms, 256 k-points, 1,568-point k-mesh for the density of states): 10 s on 16 vCPUs (AMD EPYC)."]}}